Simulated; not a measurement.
{"material": "P4/mmm PdHg(101) on P6₃mc ZnO(11-20)", "family": "metals on semiconductors and insulators", "design": {"substrate": "ZnO", "film": "PdHg", "fit": 1}, "method": "One abrupt interface between two stoichiometric slabs in vacuum, at 0 K, with the film strained to the substrate. Indices are on the axes of each space group's standard setting. Each crystal was relaxed beforehand in r²SCAN+rVV10 in VASP. The learned potential PET-MAD ranked its faces and endings, and with D3 chose the arrangement, and but for magnetic metals and some other magnets set the film's thinning and inner displacements and each slab's far face, which DFT holds as they are. r²SCAN+rVV10 in our DFT code (PAW, 480 eV, dipole correction) relaxed up to 6 Å on each side of the interface, and the same atoms of each slab alone, for up to three pairs of endings. The values are those of the pair with the highest work of separation less the cost of its two cuts, which is the potential's less what the bare slabs gain in DFT. Band edges are those of the unstrained bulk crystals in HSE06, plus any spin–orbit shift from r²SCAN in VASP, lined up by the atoms' potentials in each slab's middle, and followed to the interface along any field there.", "check_against_measurements": {"summary": "The barriers were compared with published measurements on 249 pairs, whatever face was measured and with a pair's two barriers related by its measured gap, and were 0.45 eV off for electrons and 0.53 for holes (root mean square), with the largest misses on wide gaps. Their differences between two substrates under one metal beat predicting none, though for electrons only narrowly without the gaps of over 5 eV, but those between two metals on one substrate didn't: they were 0.44 eV off against 0.38, though 70% of those measured at 0.2 eV or more had the right sign. The works were compared with those of 62 pairs, mostly from liquid drops on ceramics or glass and then raised by 28% (the median by which the solid metals' calculated surface energies exceed their liquids' measured surface tensions), and were 0.76 J/m² too high on average, most of all on nitrides, SiC and diamond, and their differences were worse than predicting none (1.04 against 0.54 J/m²). The dipole is unchecked. Where two metals' barriers were calculated to differ by 0.65 eV or more, the measured difference was typically a third of that, so a ranking of metals is the calculation's, and may not hold in real contacts. The 25 electron barriers that were calculated at 0.6 eV or less, with 1.5 eV or more for holes, were 0.5 eV too low on average. About a fifth of the library was added after this comparison: most of its magnets, ordered alloys and semimetals, every crystal of over 24 atoms, and those with Pr, Nd or a noble gas. Eleven electron barriers with those metals, seven of them Cr's, were then 0.77 eV off, or 0.43 without Cr on BN, which was 2.2 eV too low. Three more were stopped unfinished.", "properties": {"electron barrier": {"bar": "missed, with an error in a change of substrate of 0.63 eV, against a bar of 0.40 and 1.31 for predicting no change", "least_change_taken_as_resolved": "0.65 eV"}, "hole barrier": {"bar": "missed, with an error in a change of substrate of 0.80 eV, against a bar of 0.40 and 1.71 for predicting no change", "least_change_taken_as_resolved": "0.8 eV"}}, "failed": {"a barrier's change between two metals on one substrate": "an error of 0.44 eV, against a bar of 0.40 and 0.38 for predicting no change", "work of separation": "an error in a change of 1.04 J/m², against a bar of 0.45 and 0.54 for predicting no change"}}, "known_limit": "Against measurements of liquid metals on crystals with a gap, this method's works of separation did worse than predicting no change. They are those of ideal, clean faces, and can be many times the measured ones, above all on diamond, SiC and nitrides.", "warnings": ["Nothing tests how far the two crystals would react in time, or whether this interface could be grown. Other faces, endings or oxygen contents can give very different values."], "caution": "Some of these results are doubtful; see the notes after them.", "substrate": {"formula": "ZnO", "space_group": "P6_3mc", "lattice_lengths_A": [3.232, 3.232, 5.202], "face": "(11-20)", "cells_in_the_ending": 1, "outer_planes_before_relaxing": "Zn₂O₂, Zn₂O₂ at 1.6 Å", "on_the_relaxed_bare_face": "each element's outermost atom lies at a depth of 0.0 Å for O and 0.2 Å for Zn", "hse06_gap_eV": 2.52, "r2scan_rvv10_gap_without_spin_orbit_coupling_eV": 1.19, "spin_orbit_coupling_included": true, "bare_ionisation_energy_eV": 7.15, "bare_electron_affinity_eV": 4.62}, "film": {"formula": "PdHg", "space_group": "P4/mmm", "lattice_lengths_A": [3.03, 3.03, 3.791], "face": "(101)", "cells_in_the_ending": 1, "outer_planes_before_relaxing": "PdHg, PdHg at 2.4 Å", "on_the_relaxed_bare_face": "each element's outermost atom lies at a depth of 0.0 Å for Hg and 0.3 Å for Pd", "note": "The lattice lengths are the unstrained crystal's, and the bare levels the strained film's.", "bare_work_function_eV": 4.72}, "fit": "4 cells of PdHg(101) on 2 of ZnO(11-20), with [1-1-1] along [1-100], in 58.2 Å² and 152 atoms; the film is strained by +3.3% and −4.1% in the plane and +0.8% along its normal", "values": {"electron_barrier_eV": 0.49, "hole_barrier_eV": 2.03, "work_of_separation_J_per_m2": 1.08, "shortest_distance_across_A": 2.33, "interface_dipole_eV": -0.39}, "standard_errors": {"electron_barrier_eV": 0.2, "hole_barrier_eV": 0.2, "interface_dipole_eV": 0.2}, "definitions": {"electron_barrier_eV": "The substrate's conduction edge less the Fermi level.", "hole_barrier_eV": "The Fermi level less the substrate's valence edge.", "work_of_separation_J_per_m2": "The energy to part the interface into two relaxed slabs, with the film still strained.", "shortest_distance_across_A": "The shortest distance between an atom of the substrate and one of the film.", "interface_dipole_eV": "How far joining raises the film's levels against the substrate's, from where a common vacuum level puts them.", "standard_errors": "Rough allowances for tied endings, a field in a slab, charge in r²SCAN's bands or a semimetal's gap on the k-mesh. They aren't statistical, and leave out the method's own error."}, "search": ["the learned potential PET-MAD, with D3's dispersion, relaxed 32 placings, and has a work of separation of 1.07 J/m² for this one", "ZnO ends, before relaxing and in one cell of its face, in Zn₂O₂, Zn₂O₂ at 1.6 Å", "PdHg ends, before relaxing and in one cell of its face, in PdHg, PdHg at 2.4 Å", "PdHg's (101) is (111) on the fcc-like axes that are often used for it"], "other_endings": [], "bonding": "shortest distance across 2.33 Å (Pd–O, the film's atom first); contacts within 1.17 times their covalent radii and 0.7 Å of both atoms' shortest: Pd–O 3.4 per nm² at 2.33–2.37 Å, Pd–Zn 6.9 per nm² at 2.64–2.88 Å, Hg–Zn 5.2 per nm² at 2.68–2.91 Å", "structure": {"cell_A": [[0.0, 5.598, 0.0], [-10.404, 0.0, 0.0], [0.0, 0.0, 46.08]], "symbols": "Zn Zn O O Zn Zn O O Zn Zn O O Zn Zn O O Zn Zn O O Zn Zn O O Zn Zn O O Zn Zn O O Zn Zn O O Zn Zn O O Zn Zn O O Zn Zn O O Zn Zn O O Zn Zn O O Zn Zn O O Zn Zn O O Zn Zn O O Zn Zn O O Zn Zn O O Zn Zn O O Zn Zn O O Zn Zn O O Zn Zn O O Zn Zn O O Zn Zn O O Zn Zn O O Zn Zn O O Zn Zn O O Pd Hg Pd Hg Pd Hg Pd Hg Pd Hg Pd Hg Pd Hg Pd Hg Pd Hg Pd Hg Pd Hg Pd Hg Pd Hg Pd Hg Pd Hg Pd Hg Pd Hg Pd Hg Pd Hg Pd Hg", "substrate_atoms": 112, "positions_from_the_learned_potential_A": [[-5.34, 0.71, 6.85], [-2.74, 4.9, 6.85], [-1.96, 0.98, 6.6], [-4.56, 4.63, 6.61], [-5.2, 3.69, 8.17], [-2.6, 1.91, 8.17], [-1.97, 3.76, 8.22], [-4.57, 1.84, 8.22], [-5.21, 0.92, 9.85], [-2.61, 4.68, 9.86], [-1.98, 0.95, 9.82], [-4.58, 4.65, 9.82], [-5.2, 3.73, 11.44], [-2.6, 1.87, 11.44], [-1.97, 3.73, 11.44], [-4.57, 1.87, 11.44], [-5.2, 0.93, 13.06], [-2.6, 4.66, 13.06], [-1.97, 0.93, 13.06], [-4.57, 4.66, 13.06], [-5.2, 3.73, 14.68], [-2.6, 1.87, 14.68], [-1.97, 3.73, 14.68], [-4.57, 1.87, 14.68], [-5.2, 0.93, 16.29], [-2.6, 4.66, 16.29], [-1.97, 0.93, 16.29], [-4.57, 4.66, 16.29], [-5.2, 3.73, 17.91], [-2.6, 1.87, 17.91], [-1.97, 3.73, 17.91], [-4.57, 1.87, 17.91], [-5.2, 0.93, 19.52], [-2.6, 4.66, 19.52], [-1.97, 0.93, 19.52], [-4.57, 4.66, 19.52], [-5.2, 3.73, 21.14], [-2.6, 1.87, 21.14], [-1.97, 3.73, 21.14], [-4.57, 1.87, 21.14], [-5.2, 0.93, 22.75], [-2.6, 4.66, 22.75], [-1.98, 0.93, 22.75], [-4.58, 4.66, 22.76], [-5.21, 3.71, 24.34], [-2.61, 1.85, 24.36], [-1.98, 3.71, 24.35], [-4.59, 1.85, 24.37], [-5.19, 0.9, 25.98], [-2.61, 4.61, 25.97], [-2.0, 0.87, 25.97], [-4.58, 4.64, 25.98], [-5.24, 3.6, 27.46], [-2.6, 1.77, 27.59], [-1.95, 3.61, 27.48], [-4.54, 1.83, 27.55], [-0.14, 0.71, 6.85], [-7.94, 4.9, 6.85], [-7.16, 0.98, 6.6], [-9.76, 4.63, 6.61], [-0.0, 3.69, 8.17], [-7.8, 1.91, 8.17], [-7.17, 3.76, 8.22], [-9.77, 1.84, 8.22], [-0.01, 0.92, 9.85], [-7.81, 4.68, 9.86], [-7.19, 0.95, 9.82], [-9.79, 4.65, 9.82], [-10.4, 3.73, 11.44], [-7.8, 1.87, 11.44], [-7.18, 3.73, 11.44], [-9.78, 1.87, 11.44], [-10.4, 0.93, 13.06], [-7.8, 4.66, 13.06], [-7.18, 0.93, 13.06], [-9.78, 4.66, 13.06], [-10.4, 3.73, 14.68], [-7.8, 1.87, 14.68], [-7.18, 3.73, 14.68], [-9.78, 1.87, 14.68], [-10.4, 0.93, 16.29], [-7.8, 4.66, 16.29], [-7.18, 0.93, 16.29], [-9.78, 4.66, 16.29], [-10.4, 3.73, 17.91], [-7.8, 1.87, 17.91], [-7.18, 3.73, 17.91], [-9.78, 1.87, 17.91], [-10.4, 0.93, 19.52], [-7.8, 4.66, 19.52], [-7.18, 0.93, 19.52], [-9.78, 4.66, 19.52], [-10.4, 3.73, 21.14], [-7.8, 1.87, 21.14], [-7.18, 3.73, 21.14], [-9.78, 1.87, 21.14], [-0.01, 0.93, 22.74], [-7.81, 4.67, 22.75], [-7.17, 0.93, 22.75], [-9.78, 4.67, 22.75], [-0.01, 3.74, 24.35], [-7.81, 1.88, 24.33], [-7.19, 3.74, 24.37], [-9.78, 1.88, 24.34], [-0.04, 0.97, 25.95], [-7.81, 4.7, 25.98], [-7.16, 0.94, 25.97], [-9.77, 4.73, 25.95], [-0.04, 3.83, 27.53], [-7.87, 1.98, 27.41], [-7.15, 3.76, 27.55], [-9.77, 1.99, 27.45], [-9.02, 0.96, 39.2], [-9.05, 3.73, 39.48], [-7.95, 2.6, 36.95], [-0.18, 1.18, 36.93], [-9.5, 0.04, 34.58], [-9.5, 2.84, 34.58], [-8.42, 1.71, 32.2], [-0.62, 0.31, 32.26], [-9.94, 4.77, 29.93], [-9.97, 1.95, 29.82], [-1.22, 2.36, 39.2], [-1.25, 5.13, 39.48], [-0.14, 4.0, 36.95], [-2.78, 2.58, 36.93], [-1.7, 1.44, 34.58], [-1.7, 4.24, 34.58], [-0.63, 3.09, 32.23], [-3.25, 1.72, 32.22], [-2.13, 0.69, 29.93], [-2.09, 3.54, 29.86], [-3.82, 3.76, 39.2], [-3.85, 0.94, 39.48], [-2.75, 5.4, 36.95], [-5.38, 3.98, 36.93], [-4.3, 2.84, 34.58], [-4.3, 0.04, 34.58], [-3.23, 4.5, 32.25], [-5.83, 3.1, 32.16], [-4.76, 2.04, 29.82], [-4.66, 4.89, 29.79], [-6.42, 5.16, 39.2], [-6.45, 2.33, 39.48], [-5.35, 1.2, 36.95], [-7.98, 5.38, 36.93], [-6.9, 4.24, 34.58], [-6.9, 1.44, 34.58], [-5.83, 0.3, 32.23], [-8.39, 4.51, 32.22], [-7.4, 3.4, 29.82], [-7.31, 0.6, 29.76]], "relaxed_positions_A": [[-5.34, 0.71, 6.85], [-2.74, 4.9, 6.85], [-1.96, 0.98, 6.6], [-4.56, 4.63, 6.61], [-5.2, 3.69, 8.17], [-2.6, 1.91, 8.17], [-1.97, 3.76, 8.22], [-4.57, 1.84, 8.22], [-5.21, 0.92, 9.85], [-2.61, 4.68, 9.86], [-1.98, 0.95, 9.82], [-4.58, 4.65, 9.82], [-5.2, 3.73, 11.44], [-2.6, 1.87, 11.44], [-1.97, 3.73, 11.44], [-4.57, 1.87, 11.44], [-5.2, 0.93, 13.06], [-2.6, 4.66, 13.06], [-1.97, 0.93, 13.06], [-4.57, 4.66, 13.06], [-5.2, 3.73, 14.68], [-2.6, 1.87, 14.68], [-1.97, 3.73, 14.68], [-4.57, 1.87, 14.68], [-5.2, 0.93, 16.29], [-2.6, 4.66, 16.29], [-1.97, 0.93, 16.29], [-4.57, 4.66, 16.29], [-5.2, 3.73, 17.91], [-2.6, 1.87, 17.91], [-1.97, 3.73, 17.91], [-4.57, 1.87, 17.91], [-5.2, 0.93, 19.52], [-2.6, 4.66, 19.52], [-1.97, 0.93, 19.52], [-4.57, 4.66, 19.52], [-5.2, 3.73, 21.14], [-2.6, 1.87, 21.14], [-1.97, 3.73, 21.14], [-4.57, 1.87, 21.14], [-5.2, 0.93, 22.75], [-2.6, 4.66, 22.75], [-1.98, 0.93, 22.75], [-4.58, 4.66, 22.76], [-5.21, 3.71, 24.35], [-2.6, 1.86, 24.37], [-1.97, 3.71, 24.34], [-4.58, 1.85, 24.37], [-5.18, 0.9, 25.99], [-2.61, 4.62, 25.98], [-1.99, 0.88, 25.97], [-4.58, 4.64, 25.98], [-5.22, 3.64, 27.5], [-2.61, 1.78, 27.59], [-1.93, 3.6, 27.46], [-4.54, 1.86, 27.54], [-0.14, 0.71, 6.85], [-7.94, 4.9, 6.85], [-7.16, 0.98, 6.6], [-9.76, 4.63, 6.61], [-0.0, 3.69, 8.17], [-7.8, 1.91, 8.17], [-7.17, 3.76, 8.22], [-9.77, 1.84, 8.22], [-0.01, 0.92, 9.85], [-7.81, 4.68, 9.86], [-7.19, 0.95, 9.82], [-9.79, 4.65, 9.82], [-10.4, 3.73, 11.44], [-7.8, 1.87, 11.44], [-7.18, 3.73, 11.44], [-9.78, 1.87, 11.44], [-10.4, 0.93, 13.06], [-7.8, 4.66, 13.06], [-7.18, 0.93, 13.06], [-9.78, 4.66, 13.06], [-10.4, 3.73, 14.68], [-7.8, 1.87, 14.68], [-7.18, 3.73, 14.68], [-9.78, 1.87, 14.68], [-10.4, 0.93, 16.29], [-7.8, 4.66, 16.29], [-7.18, 0.93, 16.29], [-9.78, 4.66, 16.29], [-10.4, 3.73, 17.91], [-7.8, 1.87, 17.91], [-7.18, 3.73, 17.91], [-9.78, 1.87, 17.91], [-10.4, 0.93, 19.52], [-7.8, 4.66, 19.52], [-7.18, 0.93, 19.52], [-9.78, 4.66, 19.52], [-10.4, 3.73, 21.14], [-7.8, 1.87, 21.14], [-7.18, 3.73, 21.14], [-9.78, 1.87, 21.14], [-0.01, 0.93, 22.74], [-7.8, 4.67, 22.75], [-7.17, 0.93, 22.75], [-9.77, 4.67, 22.75], [-0.0, 3.74, 24.35], [-7.81, 1.87, 24.34], [-7.18, 3.74, 24.37], [-9.78, 1.88, 24.34], [-0.03, 0.97, 25.97], [-7.8, 4.69, 26.0], [-7.15, 0.93, 25.96], [-9.76, 4.73, 25.95], [-0.02, 3.79, 27.5], [-7.82, 1.96, 27.44], [-7.14, 3.75, 27.56], [-9.72, 1.99, 27.44], [-8.99, 1.04, 39.19], [-9.02, 3.81, 39.47], [-7.91, 2.68, 36.94], [-0.14, 1.26, 36.92], [-9.46, 0.12, 34.57], [-9.46, 2.92, 34.57], [-8.41, 1.73, 32.2], [-0.61, 0.34, 32.25], [-9.98, 4.74, 29.95], [-10.0, 1.92, 29.83], [-1.18, 2.43, 39.19], [-1.22, 5.21, 39.47], [-0.11, 4.08, 36.94], [-2.74, 2.66, 36.92], [-1.66, 1.52, 34.57], [-1.66, 4.32, 34.57], [-0.61, 3.13, 32.23], [-3.23, 1.76, 32.22], [-2.13, 0.67, 29.93], [-2.13, 3.51, 29.87], [-3.78, 3.83, 39.19], [-3.82, 1.01, 39.47], [-2.71, 5.48, 36.94], [-5.34, 4.06, 36.92], [-4.26, 2.92, 34.57], [-4.26, 0.12, 34.57], [-3.22, 4.54, 32.26], [-5.81, 3.14, 32.17], [-4.77, 2.03, 29.85], [-4.67, 4.9, 29.81], [-6.39, 5.23, 39.19], [-6.42, 2.41, 39.47], [-5.31, 1.28, 36.94], [-7.94, 5.46, 36.92], [-6.86, 4.32, 34.57], [-6.86, 1.52, 34.57], [-5.82, 0.34, 32.23], [-8.39, 4.54, 32.22], [-7.47, 3.33, 29.87], [-7.33, 0.54, 29.77]], "largest_force_eV_per_A": 0.028}, "notes_on_the_results": {"warnings": ["The Fermi level has reached r²SCAN's own conduction band, whose carriers hold it back, so the barriers are less sure. The edges are read just behind the relaxed atoms."]}, "run_times": ["structure search with the learned potential PET-MAD and D3 (152 atoms): 281 s on 16 vCPUs (AMD EPYC).", "r²SCAN+rVV10 potentials and edges of a bulk crystal in our DFT code (4 atoms): 4 s on 16 vCPUs (AMD EPYC).", "HSE06 band edges of a bulk crystal in our DFT code (4 atoms): 13 s on 16 vCPUs (Intel Xeon).", "r²SCAN+rVV10 relaxation of a slab in our DFT code, 3 runs (40 to 152 atoms): 54 to 590 s each on 16 vCPUs (AMD EPYC).", "r²SCAN+rVV10 single point of a slab in our DFT code (152 atoms): 228 s on 60 vCPUs (AMD EPYC).", "r²SCAN+rVV10 single point of a slab in our DFT code, 2 runs (40 to 112 atoms): 48 to 151 s each on 16 vCPUs (AMD EPYC)."]}